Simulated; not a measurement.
{"title": "The binding of As–H pairs in NiSi", "host": {"structure": "MnP type", "space_group": "Pnma (62)", "sites_in_the_supercell": 96, "its_shortest_side_Å": 11.1}, "method": "Plane-wave PAW DFT in VASP 6.6.1, at 0 K and with no zero-point energy, in one periodic supercell of the ideal crystal. The learned potential PET-MAD proposed starts, and r²SCAN relaxed them. PBEsol and RPBE are single points on those structures, scaled to each one's own volume, and might themselves prefer others. All three share r²SCAN's corrections for a denser k-mesh and for elastic images. Relaxations were at a fixed lattice, at 420 eV on a 3×3×3 Γ-centred mesh. The pairs' began shaken, and any symmetry that they nearly ended with was then made exact. The guests' values are from final single points at 500 eV, on a 4×4×4 shifted mesh, with Gaussian smearing of 0.2 eV extrapolated to none. The denser mesh is 6×6×6 shifted, with r²SCAN's density held, so VASP warns of its stress and forces, which aren't used. The ratios of the host's axes are r²SCAN's in our DFT code, another code. The potential relaxed 46 placings of the pair, and r²SCAN 6 of those: the nearest few, and the potential's lowest. So a lower form, or a bound one further apart, can have been missed. Sites are compared without the correction for images, in the limit where the host is rich in Si, and another composition can favour another site. No run with a guest had spin.", "definitions": "A binding energy is the total energy of the two lone guests' cells, less that of the pair's cell and the perfect one, so it's positive where they attract. It's corrected for each cell's elastic energy with its periodic images, by point dipoles in an anisotropic continuum, from r²SCAN's stresses and stiffness in all three methods. Each guest is on the site that r²SCAN found lowest for it alone, of those listed as tried, and may shift in a pair. Only the lowest place of each sort is given, and another, such as a second kind of void, can lie within 0.03 eV. The host lacks only the atoms that the guests replace. No further vacancy, antisite or third guest takes part, and nothing precipitates, though any of those may lie far lower. Spins are collinear, with no spin–orbit coupling. A relaxation volume is that by which the free crystal would swell, and a moment is that in the atom's own sphere. A guest's neighbours are the host's atoms up to 0.35 Å beyond its nearest. A lone guest's offset of under 0.1 Å from its site may only be left from a shaken start.", "lab_check": "Pairs in compounds haven't been checked against measurements.", "known_errors": "The cell's size is probably the largest error. Going from 108 to 256 atoms moved r²SCAN's binding energy of the closest pair by 0.004 eV (2%) for Al–Al in Cu and 0.005 (10%) for Cu–Cu in Al, but by 0.08 (48%) for Ti–O in Al, whose greatest fell by 0.06 (60%). So one of under about 0.1 eV may be the cell's, even where the methods agree. Relaxing at the coarser settings can leave 0.02 eV, which is 20% of a weak binding of 0.1 eV. In five cases, denser meshes moved r²SCAN's by up to 0.024 eV (at most 14% of a case's largest), and the other two methods', with the shared correction, by up to 0.04 (at most 42%). In two, a higher cutoff with harder datasets moved them by up to 0.008 eV (5%). Those tests moved a lone guest's relaxation volume by up to 1.3 Å³ (20%). A harder search with the same potential, from another seed, found no lower pair in 6 of 6 cases. All these tests were in Al or Cu, but for one of the self-consistent mesh in Mo. Halving the smearing moves a binding energy by 0.005 eV on average (5% of a weak one), and by up to 0.025. No second code has repeated these values.", "host's_volume_per_atom_Å³": {"r²SCAN": 11.9, "PBEsol": 11.84, "RPBE": 12.47}, "lone_guests_in_r²SCAN": {"As": {"site": "in place of Si", "other_sites_tried_eV_above_it": {"in place of Ni": 2.45, "started between the sites, but a host atom then left its own site": 3.16}, "neighbours_Å": "1 Ni at 2.29, 2 Ni at 2.34, 1 Ni at 2.39, 2 Ni at 2.41", "off_its_site_Å": 0.02, "Bader_charge": -0.12, "relaxation_volume_Å³": 3.9, "principal_elastic_dipoles_eV": [3.9, 4.6, 4.7]}, "H": {"site": "between the sites", "other_sites_tried_eV_above_it": {"off-centre in a vacancy of Ni": 0.86, "off-centre in a vacancy of Si": 0.28}, "neighbours_Å": "1 Ni at 1.67, 2 Ni at 1.74, 1 Si at 1.91, 1 Si at 1.99", "Bader_charge": -0.27, "relaxation_volume_Å³": 3.1, "principal_elastic_dipoles_eV": [2.1, 4.0, 4.8]}}, "pairs": [{"distance_Å": 2.15, "binding_energy_eV": {"r²SCAN": -0.113, "PBEsol": -0.131, "RPBE": -0.101}, "of_which_the_corrections_eV": {"for_images": 0.009, "to_the_densest_mesh": 0.005}, "r²SCAN": {"shared_neighbours": 2, "change_in_relaxation_volume_Å³": 0.6, "host's_largest_move_Å": 0.17, "As": {"neighbours_Å": "1 Ni at 2.25, 1 Ni at 2.36, 4 Ni at 2.41", "off_its_site_Å": 0.11, "Bader_charge": -0.13}, "H": {"neighbours_Å": "1 Ni at 1.58, 1 Si at 1.79, 2 Ni at 1.79", "Bader_charge": -0.36}}}, {"distance_Å": 2.2, "binding_energy_eV": {"r²SCAN": -0.27, "PBEsol": -0.211, "RPBE": -0.213}, "of_which_the_corrections_eV": {"for_images": 0.006, "to_the_densest_mesh": 0.004}, "r²SCAN": {"shared_neighbours": 3, "change_in_relaxation_volume_Å³": -0.2, "host's_largest_move_Å": 0.1, "As": {"neighbours_Å": "2 Ni at 2.31, 1 Ni at 2.33, 1 Ni at 2.34, 2 Ni at 2.51, 2 Si at 2.63", "off_its_site_Å": 0.14, "Bader_charge": -0.1}, "H": {"neighbours_Å": "1 Ni at 1.68, 2 Ni at 1.79, 1 Si at 1.92", "Bader_charge": -0.18}}}, {"distance_Å": 2.61, "binding_energy_eV": {"r²SCAN": -0.04, "PBEsol": -0.049, "RPBE": -0.034}, "of_which_the_corrections_eV": {"for_images": 0.009, "to_the_densest_mesh": 0.004}, "r²SCAN": {"shared_neighbours": 2, "change_in_relaxation_volume_Å³": 0.1, "host's_largest_move_Å": 0.17, "As": {"neighbours_Å": "1 Ni at 2.31, 1 Ni at 2.32, 1 Ni at 2.34, 1 Ni at 2.40, 1 Ni at 2.41, 1 Ni at 2.47", "off_its_site_Å": 0.03, "Bader_charge": -0.12}, "H": {"neighbours_Å": "1 Ni at 1.69, 1 Ni at 1.70, 1 Ni at 1.79, 1 Si at 1.85, 1 Si at 2.00", "Bader_charge": -0.32}}}, {"distance_Å": 3.39, "binding_energy_eV": {"r²SCAN": -0.021, "PBEsol": -0.023, "RPBE": -0.017}, "of_which_the_corrections_eV": {"for_images": 0.008, "to_the_densest_mesh": 0.004}, "r²SCAN": {"shared_neighbours": 0, "change_in_relaxation_volume_Å³": 0.1, "host's_largest_move_Å": 0.15, "As": {"neighbours_Å": "1 Ni at 2.29, 2 Ni at 2.34, 1 Ni at 2.39, 2 Ni at 2.42", "off_its_site_Å": 0.02, "Bader_charge": -0.12}, "H": {"neighbours_Å": "1 Ni at 1.67, 2 Ni at 1.74, 1 Si at 1.89, 1 Si at 2.01", "Bader_charge": -0.28}}}, {"distance_Å": 3.77, "binding_energy_eV": {"r²SCAN": -0.003, "PBEsol": -0.011, "RPBE": -0.003}, "of_which_the_corrections_eV": {"for_images": 0.008, "to_the_densest_mesh": 0.003}, "r²SCAN": {"shared_neighbours": 1, "change_in_relaxation_volume_Å³": 0.1, "host's_largest_move_Å": 0.15, "As": {"neighbours_Å": "1 Ni at 2.29, 2 Ni at 2.34, 1 Ni at 2.40, 1 Ni at 2.41, 1 Ni at 2.42", "off_its_site_Å": 0.03, "Bader_charge": -0.12}, "H": {"neighbours_Å": "1 Ni at 1.67, 1 Ni at 1.72, 1 Ni at 1.73, 1 Si at 1.89, 1 Si at 2.00", "Bader_charge": -0.29}}}, {"distance_Å": 5.14, "binding_energy_eV": {"r²SCAN": -0.012, "PBEsol": -0.015, "RPBE": -0.01}, "of_which_the_corrections_eV": {"for_images": 0.008, "to_the_densest_mesh": 0.004}, "r²SCAN": {"shared_neighbours": 0, "change_in_relaxation_volume_Å³": 0.1, "host's_largest_move_Å": 0.14, "As": {"neighbours_Å": "1 Ni at 2.29, 1 Ni at 2.34, 1 Ni at 2.35, 1 Ni at 2.39, 2 Ni at 2.41", "off_its_site_Å": 0.02, "Bader_charge": -0.12}, "H": {"neighbours_Å": "1 Ni at 1.66, 1 Ni at 1.74, 1 Ni at 1.75, 1 Si at 1.89, 1 Si at 2.00", "Bader_charge": -0.28}}}], "greatest_binding_energy_of_these_eV": {"r²SCAN": -0.003, "PBEsol": -0.011, "RPBE": -0.003}, "the_methods'_agreement": {"the_closest_form": "repels in r²SCAN, PBEsol and RPBE", "each_method's_lowest_form": "is within 0.02 eV of no binding in r²SCAN, PBEsol and RPBE", "methods_that_prefer_another_form_than_r²SCAN's_by_over_0.02_eV": "none"}, "atoms_near_r²SCAN's_lowest_pair_Å": "As 0.00 0.00 0.00; H 1.71 -3.35 0.15; Ni 1.63 -3.34 -1.52; Ni 1.61 -1.70 0.61; Ni 1.59 -5.02 0.59; Si -0.17 -3.36 -0.04; Si 2.57 -3.36 1.95; Ni 1.68 -0.01 -1.56; Ni -0.99 1.69 1.29; Ni -0.99 -1.70 1.28; Ni -0.91 0.01 -2.22; Ni 1.60 1.70 0.61; Si 3.29 -5.04 -0.94; Si 3.30 -1.65 -0.94; Si -1.89 1.70 -0.95; Si -1.92 -1.68 -0.97; Ni 4.13 -5.02 1.27; Ni 4.14 -1.67 1.27; Si 2.55 0.01 1.88; Si -2.60 0.00 1.88; Si 0.70 -5.01 2.80; Si 0.70 -1.69 2.81; Si 0.71 1.67 2.81; Si 0.71 1.68 -2.81; Si 0.70 -1.67 -2.82; Si -0.03 3.35 0.00; Ni -0.98 -5.02 1.27; Si 5.08 -3.35 0.00", "run_times": ["a reference's energy against its size, by r²SCAN in VASP, 3 runs (4 to 8 atoms): 200 to 847 s each on 32 vCPUs (AMD EPYC).", "a reference's energy against its size, by PBEsol in VASP (8 atoms): 581 s on 32 vCPUs (AMD EPYC).", "a reference's energy against its size, by RPBE in VASP (8 atoms): 678 s on 32 vCPUs (AMD EPYC).", "a relaxation by r²SCAN at the quick settings, in VASP, 26 runs (96 to 97 atoms): 2,507 to 17,370 s each on 32 vCPUs (AMD EPYC, Intel Xeon).", "the strained host, for its stiffness, by r²SCAN in VASP, 6 runs (8 atoms): 1,081 to 1,292 s each on 32 vCPUs (AMD EPYC).", "tests of the perfect cell for a distortion and a moment, by r²SCAN in VASP (96 atoms): 10,578 s on 32 vCPUs (AMD EPYC).", "a single point by r²SCAN at the final settings, and on a denser mesh with its density held, in VASP, 13 runs (96 to 97 atoms): 3,361 to 13,713 s each on 32 vCPUs (AMD EPYC, Intel Xeon).", "a search with the learned potential PET-MAD, 11 runs: 51 to 203 s each on 8 vCPUs (AMD EPYC, Intel Xeon).", "a single point by PBEsol at the final settings, in VASP, 9 runs (96 to 97 atoms): 637 to 2,317 s each on 32 vCPUs (AMD EPYC, Intel Xeon).", "a single point by RPBE at the final settings, in VASP, 9 runs (96 to 97 atoms): 925 to 4,312 s each on 32 vCPUs (AMD EPYC, Intel Xeon)."]}